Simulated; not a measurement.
{"series": "Wet etching by HF₂⁻, with 3 further water molecules: Si–NHSiH₃, with NH₂ or F on the centre", "what_changes": "the number of F groups on the centre", "about": "These values are gathered from the members' own records, and the series may have further members that aren't given here. A pair of members is compared in the methods that have both. The methods disagree on it if two put it in opposite orders, each by more than any stated margin, and it's otherwise too close to tell if one is within that margin. Signs are counted likewise. A percentage is null where the mean size is within the margin. Agreement between methods doesn't show that they're right.", "quantities": [{"quantity": "the free-energy barrier at 25 °C, in kJ/mol, as the largest rise from the separate reactants, their complex or an intermediate", "methods_and_checks": ["Each cluster is a free molecule, whose name gives the bond that breaks after a dash, or as atoms 1 and 2 of its SMILES, and one step's rate isn't a film's etch rate. The functionals' values are def2-TZVPD single points by PySCF 2.15.1, in SMD water unless another continuum is named, on B3LYP-D4's structures, which a learned potential proposed, and with B3LYP-D4's vibrations. Any CCSD(T) is Psi4 1.11's DLPNO, with MP2's correction to the basis limit and ωB97M-V's solvation. The separate reactants are the cluster alone, and the etchant with its waters, each at 1 mol/L but for water, which is pure. Every method's barrier is along the path whose top is the lowest found by ωB97M-V, though it may start from a minimum beside that path, and every method's highest free energy is on that same path, which needn't be the lowest by the other methods. These calculations missed their check against measurements. ωB97M-V's barriers are 13 kJ/mol (17%) off on average for molecules in water, and order 49 of 53 clearly different pairs rightly, but its differences are about as far off as the measured ones are large. Against films' etch rates it's 27 kJ/mol (30%) off for Si, Ge and their compounds, and 44 (54%) too low for metals' oxides. It orders only 24 of 35 clear pairs of films rightly, and wrongly makes nitride faster than silica in dilute HF, and Ge slower than Si in H₂O₂."]}, {"quantity": "the path's highest free energy above the separate reactants at 25 °C, in kJ/mol", "methods_and_checks": ["Each cluster is a free molecule, whose name gives the bond that breaks after a dash, or as atoms 1 and 2 of its SMILES, and one step's rate isn't a film's etch rate. The functionals' values are def2-TZVPD single points by PySCF 2.15.1, in SMD water unless another continuum is named, on B3LYP-D4's structures, which a learned potential proposed, and with B3LYP-D4's vibrations. Any CCSD(T) is Psi4 1.11's DLPNO, with MP2's correction to the basis limit and ωB97M-V's solvation. The separate reactants are the cluster alone, and the etchant with its waters, each at 1 mol/L but for water, which is pure. Every method's barrier is along the path whose top is the lowest found by ωB97M-V, though it may start from a minimum beside that path, and every method's highest free energy is on that same path, which needn't be the lowest by the other methods. These calculations missed their check against measurements. ωB97M-V's barriers are 13 kJ/mol (17%) off on average for molecules in water, and order 49 of 53 clearly different pairs rightly, but its differences are about as far off as the measured ones are large. Against films' etch rates it's 27 kJ/mol (30%) off for Si, Ge and their compounds, and 44 (54%) too low for metals' oxides. It orders only 24 of 35 clear pairs of films rightly, and wrongly makes nitride faster than silica in dilute HF, and Ge slower than Si in H₂O₂."], "members": [{"member": "Si(NH₂)₃–NHSiH₃", "ωB97M-V": 50.3, "PBE0-D3(BJ)": 42.3, "r²SCAN-D4": 31.2, "LC-ωPBE-D3(BJ)": 47.6, "CCSD(T)": 58.0, "ωB97M-V in C-PCM": 62.1}, {"member": "Si(NH₂)₂F–NHSiH₃", "ωB97M-V": 48.2, "PBE0-D3(BJ)": 48.9, "r²SCAN-D4": 38.6, "LC-ωPBE-D3(BJ)": 50.7, "CCSD(T)": 58.5, "ωB97M-V in C-PCM": 57.4}, {"member": "Si(NH₂)F₂–NHSiH₃", "ωB97M-V": 40.3, "PBE0-D3(BJ)": 43.7, "r²SCAN-D4": 33.4, "LC-ωPBE-D3(BJ)": 48.3, "CCSD(T)": 48.8, "ωB97M-V in C-PCM": 42.2}, {"member": "SiF₃–NHSiH₃", "ωB97M-V": 33.2, "PBE0-D3(BJ)": 33.0, "r²SCAN-D4": 27.9, "LC-ωPBE-D3(BJ)": 37.3, "CCSD(T)": 39.1, "ωB97M-V in C-PCM": 34.3}], "agreement": {"margin": 4.0, "all methods": {"on_each_member's_sign": {"agree": 4, "disagree": 0}, "on_each_pair's_order": {"agree": 2, "disagree": 1, "too_close_to_tell": 3}}, "PBE0-D3(BJ) against ωB97M-V": {"on_each_member's_sign": {"agree": 4, "disagree": 0}, "on_each_pair's_order": {"agree": 4, "disagree": 0, "too_close_to_tell": 2}, "mean_difference": -1.03, "mean_absolute_difference_as_percent_of_the_mean_size": 7.2, "mean_absolute_difference_in_changes_between_members_as_percent_of_their_mean_size": 59.3}, "r²SCAN-D4 against ωB97M-V": {"on_each_member's_sign": {"agree": 4, "disagree": 0}, "on_each_pair's_order": {"agree": 3, "disagree": 0, "too_close_to_tell": 3}, "mean_difference": -10.2, "mean_absolute_difference_as_percent_of_the_mean_size": 23.8, "mean_absolute_difference_in_changes_between_members_as_percent_of_their_mean_size": 74.5}, "LC-ωPBE-D3(BJ) against ωB97M-V": {"on_each_member's_sign": {"agree": 4, "disagree": 0}, "on_each_pair's_order": {"agree": 3, "disagree": 0, "too_close_to_tell": 3}, "mean_difference": 2.97, "mean_absolute_difference_as_percent_of_the_mean_size": 10.1, "mean_absolute_difference_in_changes_between_members_as_percent_of_their_mean_size": 56.9}, "CCSD(T) against ωB97M-V": {"on_each_member's_sign": {"agree": 4, "disagree": 0}, "on_each_pair's_order": {"agree": 5, "disagree": 0, "too_close_to_tell": 1}, "mean_difference": 8.1, "mean_absolute_difference_as_percent_of_the_mean_size": 18.8, "mean_absolute_difference_in_changes_between_members_as_percent_of_their_mean_size": 23.6}, "ωB97M-V in C-PCM against ωB97M-V": {"on_each_member's_sign": {"agree": 4, "disagree": 0}, "on_each_pair's_order": {"agree": 5, "disagree": 0, "too_close_to_tell": 1}, "mean_difference": 6.0, "mean_absolute_difference_as_percent_of_the_mean_size": 14.0, "mean_absolute_difference_in_changes_between_members_as_percent_of_their_mean_size": 66.6}}}]}